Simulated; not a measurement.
{"material": "a (110) superlattice of perovskite BaTiO₃ and CaTiO₃, with 1 and 1 planes of cations in turn, stress-free", "wanted": "its energy against competing phases", "series": ["a (hkl) superlattice of perovskite BaTiO₃ and CaTiO₃, with 1 and 1 planes of cations in turn, stress-free: the layers' plane changes", "a (110) superlattice of perovskite BaTiO₃ and another oxide, with 1 and 1 planes of cations in turn, stress-free: that oxide changes"], "method": "Plane-wave PAW DFT in VASP 6.6.1 (a patched build, r10), at 0 K and without spin, in a neutral periodic cell, Ba₄Ca₄Ti₈O₂₄. It has a cutoff of 600 eV, mostly the GW potentials, a correction for Pulay stress, and 8 k-points, moved a quarter of a step off Γ. The learned potential PET-MAD searched for distortions from 34 shaken starts, and PBEsol relaxed its lowest minimum. Each functional relaxed the atoms and the lattice itself, and went on downhill wherever a vibration at Γ was unstable, alone or with a strain, whose stiffness was taken from the learned potential. So only distortions with this cell's period were tried. Each other phase has its own search and relaxations, in a cell and on a k-mesh of its own. HSE06's energies are for the r²SCAN+rVV10 structures, as PBEsol's on a fine k-mesh plus the hybrid's change from it on a coarse one.", "definitions": "A formula unit is that of the undoped host, BaTiO₃, with its share of any added or missing atoms. Energies have no zero-point or thermal part, and no surfaces. A cell's framework is the bonds of the cations on Ti's sites, up to 1.3 times each one's mean length. The cell counts as its phase while it keeps most of the ideal framework's bonds, gains few others, and keeps roughly its shape, so it may be tilted, distorted, or rebuilt around a dopant. Coordinations are Hoppe's effective ones. Other compounds of these elements, which weren't tried, may lie lower.", "known_errors": ["These energies have no check against measurements for such oxides.", "No superlattice has a check against measurements.", "In four cases, finer k-meshes moved these energies by up to 1.5 meV per formula unit (6% of that difference), and HSE06's by up to 4 meV (1% of that one).", "The learned potential slightly favours polar forms. Of the first 135 cells that were searched again from another seed, two ended lower, by 1 and 4 meV per formula unit. "], "a_formula_unit_could_split_into": {"perovskite BaTiO₃": 0.5, "perovskite CaTiO₃": 0.5}, "its energy over the compounds into which it could split, in meV per formula unit": {"r²SCAN+rVV10": 185.9, "PBEsol": 156.1, "LDA": 203.9, "HSE06": 122.0, "methods_agree_on_the_sign": "yes"}, "each_phase_in_r²SCAN+rVV10": {"perovskite": {"space_group": "Amm2", "a_b_c_A": [4.23, 3.832, 3.842], "volume_per_formula_unit_A3": 62.28, "mean_bond_A_and_coordination": {"Ba": [2.809, 11.4], "Ca": [2.52, 7.7], "Ti": [1.905, 4.8]}, "framework's_bonds": {"ideal": 48, "lost": 0, "new": 0}, "largest_shift_from_an_ideal_site_A": 0.64, "HSE06_gap_eV": 3.65}, "perovskite BaTiO₃": {"space_group": "R3m", "a_b_c_A": [4.005, 4.005, 4.007], "volume_per_formula_unit_A3": 64.27, "mean_bond_A_and_coordination": {"Ba": [2.829, 11.9], "Ti": [1.952, 5.1]}, "framework's_bonds": {"ideal": 24, "lost": 0, "new": 0}, "largest_shift_from_an_ideal_site_A": 0.19, "HSE06_gap_eV": 3.87}, "perovskite CaTiO₃": {"space_group": "Pnma", "a_b_c_A": [3.813, 3.813, 3.802], "volume_per_formula_unit_A3": 55.25, "mean_bond_A_and_coordination": {"Ca": [2.462, 7.7], "Ti": [1.953, 6.0]}, "framework's_bonds": {"ideal": 24, "lost": 0, "new": 0}, "largest_shift_from_an_ideal_site_A": 0.44, "HSE06_gap_eV": 3.97}}, "notes_on_the_results": {"doubts": ["The functionals end in different forms of the perovskite cell, whose framework's bonds number 48 in r²SCAN+rVV10, 40 in PBEsol and 48 in the LDA."]}, "run_times": ["a search with the learned potential PET-MAD, 3 runs (20 to 40 atoms): 81 to 216 s each on 16 vCPUs (AMD EPYC).", "PBEsol relaxation in VASP, 2 runs (40 atoms): 294 to 671 s each on 32 vCPUs (AMD EPYC, Intel Xeon).", "PBEsol forces on displaced atoms in VASP, 2 runs (40 atoms): 1,351 to 1,604 s each on 32 vCPUs (AMD EPYC).", "r²SCAN+rVV10 relaxation in VASP (40 atoms): 1,245 s on 32 vCPUs (Intel Xeon).", "PBEsol permittivity and Born charges by perturbation theory in VASP, 2 runs (40 atoms): 2,158 to 2,793 s each on 32 vCPUs (AMD EPYC, Intel Xeon).", "r²SCAN+rVV10 forces on displaced atoms in VASP, 3 runs (40 atoms): 980 to 2,122 s each on 32 vCPUs (AMD EPYC, Intel Xeon).", "r²SCAN+rVV10 relaxation under constant forces in VASP, 2 runs (40 atoms): 1,376 to 1,449 s each on 32 vCPUs (Intel Xeon).", "r²SCAN+rVV10 levels on a fine mesh in VASP (40 atoms): 878 s on 32 vCPUs (Intel Xeon).", "PBEsol relaxation under constant forces in VASP, 2 runs (40 atoms): 240 to 389 s each on 32 vCPUs (AMD EPYC, Intel Xeon).", "PBEsol levels on a fine mesh in VASP, 2 runs (40 atoms): 374 to 542 s each on 32 vCPUs (Intel Xeon).", "LDA relaxation in VASP (40 atoms): 860 s on 32 vCPUs (AMD EPYC).", "LDA forces on displaced atoms in VASP, 2 runs (40 atoms): 546 to 914 s each on 32 vCPUs (AMD EPYC, Intel Xeon).", "LDA permittivity and Born charges by perturbation theory in VASP (40 atoms): 2,774 s on 32 vCPUs (AMD EPYC).", "LDA relaxation under constant forces in VASP, 2 runs (40 atoms): 334 to 366 s each on 32 vCPUs (AMD EPYC).", "LDA levels on a fine mesh in VASP (40 atoms): 575 s on 32 vCPUs (Intel Xeon).", "HSE06 single point in VASP, 3 runs (20 to 40 atoms): 410 to 985 s each on 32 vCPUs (AMD EPYC, Intel Xeon).", "dielectric-dependent hybrid single point in VASP (40 atoms): 858 s on 32 vCPUs (AMD EPYC).", "PBEsol relaxation in VASP, 6 runs (20 atoms): 103 to 265 s each on 16 vCPUs (AMD EPYC, Intel Xeon).", "PBEsol forces on displaced atoms in VASP, 4 runs (20 atoms): 582 to 845 s each on 16 vCPUs (AMD EPYC).", "r²SCAN+rVV10 relaxation in VASP, 2 runs (20 atoms): 628 to 630 s each on 16 vCPUs (AMD EPYC).", "PBEsol permittivity and Born charges by perturbation theory in VASP, 2 runs (20 atoms): 872 to 1,120 s each on 16 vCPUs (AMD EPYC, Intel Xeon).", "r²SCAN+rVV10 forces on displaced atoms in VASP, 5 runs (20 atoms): 498 to 1,066 s each on 16 vCPUs (AMD EPYC, Intel Xeon).", "LDA relaxation in VASP, 2 runs (20 atoms): 141 to 174 s each on 16 vCPUs (AMD EPYC, Intel Xeon).", "LDA forces on displaced atoms in VASP, 3 runs (20 atoms): 151 to 623 s each on 16 vCPUs (AMD EPYC).", "PBEsol levels on a fine mesh in VASP, 2 runs (20 atoms): 107 to 291 s each on 16 vCPUs (AMD EPYC, Intel Xeon)."]}